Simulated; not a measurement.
{"series": "Pairs of Si on a site of Y with a defect on a site of O in bixbyite Y2O3, at the charge 0", "what_changes": "the partner", "about": "These values are gathered from the members' own records, and the series may have further members that aren't given here. A pair of members is compared in the methods that have both. The methods disagree on it if two put it in opposite orders, each by more than any stated margin, and it's otherwise too close to tell if one is within that margin. Signs are counted likewise. A percentage is null where the mean size is within the margin. Agreement between methods doesn't show that they're right.", "quantities": [{"quantity": "the relaxation volume, in Å³", "methods_and_checks": ["Plane-wave PAW DFT, from supercells' stresses, with each method on its own lattice. Against measurements, and as a share of their mean size, HSE06 missed the volumes of 12 dopants in Si, Ge, GaAs and diamond by 20% on average, the pressure shifts of 16 levels in Si, Ge, GaAs and InP by 19%, and the traceless dipoles of 6 defects in Si and diamond by 26%, with every clear sign right. Most of those levels' shifts are largely the band's own. No other host was checked, and so no oxide or nitride."], "members": [{"member": "F on a site of O", "HSE06": -1.9, "DD-r²SCAN": -2.5, "r²SCAN": -2.3}, {"member": "N on a site of O", "HSE06": -12.4, "DD-r²SCAN": -12.9, "r²SCAN": -12.8}], "agreement": {"margin": 0.7, "all methods": {"on_each_member's_sign": {"agree": 2, "disagree": 0}, "on_each_pair's_order": {"agree": 1, "disagree": 0}}, "DD-r²SCAN against HSE06": {"on_each_member's_sign": {"agree": 2, "disagree": 0}, "on_each_pair's_order": {"agree": 1, "disagree": 0}, "mean_difference": -0.55, "mean_absolute_difference_as_percent_of_the_mean_size": 7.7, "mean_absolute_difference_in_changes_between_members_as_percent_of_their_mean_size": 1.0}, "r²SCAN against HSE06": {"on_each_member's_sign": {"agree": 2, "disagree": 0}, "on_each_pair's_order": {"agree": 1, "disagree": 0}, "mean_difference": -0.4, "mean_absolute_difference_as_percent_of_the_mean_size": 5.6, "mean_absolute_difference_in_changes_between_members_as_percent_of_their_mean_size": 0.0}}}]}